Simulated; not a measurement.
{"material": "Fdd2 Ag₂O₃(010) on P4₂/nmc HfO₂(001)", "family": "junctions of semiconductors and insulators", "design": {"substrate": "HfO2 P4_2/nmc", "film": "Ag2O3", "fit": 1}, "method": "One abrupt interface between two stoichiometric slabs in vacuum, at 0 K, with the film strained to the substrate. Indices are on the axes of each space group's standard setting. Each crystal was relaxed beforehand in r²SCAN+rVV10 in VASP. The learned potential PET-MAD ranked its faces and endings, and with D3 chose the arrangement, and but for magnetic metals and some other magnets set the film's thinning and inner displacements and each slab's far face, which DFT holds as they are. r²SCAN+rVV10 in our DFT code (PAW, 480 eV, dipole correction) relaxed up to 6 Å on each side of the interface, and the same atoms of each slab alone, for up to three pairs of endings. The values are those of the pair with the highest work of separation less the cost of its two cuts, which is the potential's less what the bare slabs gain in DFT. Band edges are those of the unstrained bulk crystals in HSE06, plus any spin–orbit shift from r²SCAN in VASP, lined up by the atoms' potentials in each slab's middle, and followed to the interface along any field there.", "check_against_measurements": {"summary": "The valence offsets were compared with published measurements on 103 pairs, whatever face was measured, and the conduction offsets on 40, many of them derived from measured gaps. They were 0.91 and 0.93 eV off (root mean square). Half of the valence offsets were within 0.38 eV, but 19 missed by over 1 eV, and the worst by 3.9 eV. Sorted afterwards, those with a face that is said to be made neutral by a partly filled plane, or with a warning of a field, did no better than predicting no change, and those with a gap of over 6 eV were about 1.2 eV off. The work and the dipole are unchecked. About a fifth of the library was added after this comparison: most of its magnets, ordered alloys and semimetals, every crystal of over 24 atoms, and those with Pr, Nd or a noble gas.", "properties": {"valence offset": {"bar": "missed, with a mean error in a change of 0.92 eV, against a bar of 0.35 and 1.76 for predicting no change", "least_change_taken_as_resolved": "0.95 eV"}, "conduction offset": {"bar": "missed, with a mean error in a change of 0.70 eV, against a bar of 0.35 and 1.42 for predicting no change", "least_change_taken_as_resolved": "0.95 eV"}}}, "known_limit": "Our DFT code often warns that a k-mesh, which is shifted off Γ, lacks the crystal's symmetry. For 107 bulk crystals with that warning, the HSE06 gaps were within 0.1 eV of VASP's. Its effect on the slabs is untested.", "warnings": ["Nothing tests how far the two crystals would react in time, or whether this interface could be grown. Other faces, endings or oxygen contents can give very different values."], "caution": "Some of these results are doubtful; see the notes after them.", "substrate": {"formula": "HfO2", "space_group": "P4_2/nmc", "lattice_lengths_A": [3.564, 3.564, 5.152], "face": "(001)", "cells_in_the_ending": 1, "outer_planes_before_relaxing": "O, Hf at 1.0 Å, O at 2.1 Å, O at 2.6 Å", "on_the_relaxed_bare_face": "each element's outermost atom lies at a depth of 0.0 Å for O and 0.9 Å for Hf", "hse06_gap_eV": 6.3, "r2scan_rvv10_gap_without_spin_orbit_coupling_eV": 5.16, "spin_orbit_coupling_included": true, "bare_ionisation_energy_eV": 9.05, "bare_electron_affinity_eV": 2.74}, "film": {"formula": "Ag2O3", "space_group": "Fdd2", "lattice_lengths_A": [10.478, 12.9, 3.621], "face": "(010)", "cells_in_the_ending": 1, "outer_planes_before_relaxing": "O, Ag at 0.5 Å, O at 1.1 Å, Ag at 1.7 Å", "on_the_relaxed_bare_face": "each element's outermost atom lies at a depth of 0.0 Å for O and 0.5 Å for Ag", "note": "The lattice lengths are the unstrained crystal's, and the bare levels the strained film's.", "hse06_gap_eV": 1.7, "r2scan_rvv10_gap_without_spin_orbit_coupling_eV": 0.71, "spin_orbit_coupling_included": true, "bare_ionisation_energy_eV": 7.68, "bare_electron_affinity_eV": 5.98}, "fit": "2 cells of Ag₂O₃(010) on 3 of HfO₂(001), with [001] along [100], in 38.1 Å² and 133 atoms; the film is strained by +2.1% and −1.6% in the plane and +0.2% along its normal", "values": {"valence_offset_eV": 0.88, "conduction_offset_eV": -3.72, "work_of_separation_J_per_m2": 1.58, "shortest_distance_across_A": 1.99, "interface_dipole_eV": -0.48, "alignment": "straddling (type I), with the lower conduction edge in Ag₂O₃ and the higher valence edge in Ag₂O₃"}, "standard_errors": {}, "definitions": {"valence_offset_eV": "The film's valence edge less the substrate's.", "conduction_offset_eV": "The film's conduction edge less the substrate's.", "work_of_separation_J_per_m2": "The energy to part the interface into two relaxed slabs, with the film still strained.", "shortest_distance_across_A": "The shortest distance between an atom of the substrate and one of the film.", "interface_dipole_eV": "How far joining raises the film's levels against the substrate's, from where a common vacuum level puts them."}, "search": ["the learned potential PET-MAD, with D3's dispersion, relaxed 32 placings, and has a work of separation of 1.58 J/m² for this one", "HfO₂ ends, before relaxing and in one cell of its face, in O, Hf at 1.0 Å, O at 2.1 Å, O at 2.6 Å", "Ag₂O₃ ends, before relaxing and in one cell of its face, in O, Ag at 0.5 Å, O at 1.1 Å, Ag at 1.7 Å"], "other_endings": [], "bonding": "shortest distance across 1.99 Å (Ag–O, the film's atom first); contacts within 1.17 times their covalent radii and 0.7 Å of both atoms' shortest: Ag–O 5.2 per nm² at 1.99–2.05 Å, O–Hf 5.2 per nm² at 2.24–2.27 Å", "structure": {"cell_A": [[3.564, 0.0, 0.0], [0.0, 10.693, 0.0], [0.0, 0.0, 53.76]], "symbols": "O Hf O O Hf O O Hf O O Hf O O Hf O O Hf O O Hf O O Hf O O Hf O O Hf O O Hf O O Hf O O Hf O O Hf O O Hf O O Hf O O Hf O O Hf O O Hf O O Hf O O Hf O O Ag O Ag O O Ag O Ag O O Ag O Ag O O Ag O Ag O O Ag O Ag O O Ag O Ag O O Ag O Ag O O Ag O Ag O O Ag O Ag O O Ag O Ag O O Ag O Ag O O Ag O Ag O O Ag O Ag O O Ag O Ag O", "substrate_atoms": 63, "positions_from_the_learned_potential_A": [[1.76, 0.01, 6.8], [1.76, 1.79, 7.74], [3.54, 1.79, 8.68], [1.76, 0.01, 9.41], [3.54, 0.0, 10.38], [3.56, 1.78, 11.38], [1.78, 0.0, 11.98], [1.78, 1.78, 12.99], [0.0, 1.78, 14.03], [1.78, 0.0, 14.53], [0.0, 0.0, 15.57], [0.0, 1.78, 16.61], [1.78, 0.0, 17.1], [1.78, 1.78, 18.14], [0.0, 1.73, 19.15], [1.77, 10.65, 19.76], [0.01, 10.67, 20.74], [3.16, 1.75, 21.64], [1.37, 0.05, 22.56], [1.95, 1.88, 23.34], [0.17, 2.54, 24.13], [1.76, 3.57, 6.8], [1.76, 5.35, 7.74], [3.54, 5.36, 8.68], [1.76, 3.57, 9.41], [3.54, 3.56, 10.38], [3.56, 5.35, 11.38], [1.78, 3.56, 11.98], [1.78, 5.35, 12.99], [0.0, 5.35, 14.03], [1.78, 3.56, 14.53], [0.0, 3.56, 15.57], [0.0, 5.35, 16.61], [1.78, 3.56, 17.1], [1.78, 5.35, 18.14], [3.56, 5.39, 19.15], [1.74, 3.56, 19.63], [3.55, 3.58, 20.69], [3.28, 5.35, 21.65], [1.4, 3.56, 22.26], [0.68, 5.21, 23.55], [2.44, 4.8, 24.28], [1.76, 7.14, 6.8], [1.76, 8.92, 7.74], [3.54, 8.92, 8.68], [1.76, 7.14, 9.41], [3.54, 7.13, 10.38], [3.56, 8.91, 11.38], [1.78, 7.13, 11.98], [1.78, 8.91, 12.99], [0.0, 8.91, 14.03], [1.78, 7.13, 14.53], [0.0, 7.13, 15.57], [0.0, 8.91, 16.61], [1.78, 7.13, 17.1], [1.78, 8.91, 18.14], [0.0, 8.91, 19.17], [1.78, 7.16, 19.81], [0.03, 7.13, 20.79], [3.28, 8.93, 21.78], [1.21, 7.07, 22.69], [1.24, 8.93, 23.46], [3.05, 8.7, 24.38], [2.43, 1.02, 46.96], [1.1, 10.36, 46.49], [1.45, 3.67, 46.24], [2.61, 2.23, 45.41], [0.42, 0.84, 44.83], [3.0, 3.51, 43.82], [3.42, 10.32, 43.34], [2.19, 1.03, 42.72], [3.4, 2.46, 42.13], [3.0, 9.26, 41.68], [0.33, 1.24, 40.57], [2.54, 10.46, 40.11], [3.1, 3.7, 39.5], [0.76, 2.28, 38.9], [2.12, 0.81, 38.44], [1.23, 3.49, 37.34], [1.64, 10.3, 36.88], [0.43, 1.02, 36.28], [1.64, 2.44, 35.67], [1.22, 9.26, 35.21], [2.11, 1.24, 34.11], [0.75, 10.46, 33.65], [1.32, 3.7, 33.04], [2.54, 2.28, 32.43], [0.34, 0.81, 31.98], [3.01, 3.49, 30.87], [3.4, 10.29, 30.41], [2.15, 1.02, 29.86], [3.38, 2.42, 29.22], [2.98, 9.26, 28.68], [0.31, 1.12, 27.74], [2.46, 10.41, 27.06], [3.09, 3.65, 26.74], [0.5, 2.1, 26.04], [1.8, 0.75, 25.26], [0.65, 6.37, 46.96], [2.88, 5.01, 46.49], [3.23, 9.02, 46.24], [0.83, 7.58, 45.41], [2.2, 6.19, 44.83], [1.22, 8.85, 43.82], [1.64, 4.97, 43.34], [0.41, 6.38, 42.72], [1.62, 7.81, 42.13], [1.22, 3.91, 41.68], [2.11, 6.58, 40.57], [0.75, 5.11, 40.11], [1.32, 9.04, 39.5], [2.54, 7.62, 38.9], [0.34, 6.16, 38.44], [3.01, 8.83, 37.34], [3.43, 4.95, 36.88], [2.21, 6.37, 36.28], [3.42, 7.79, 35.67], [3.0, 3.91, 35.21], [0.33, 6.58, 34.11], [2.54, 5.11, 33.65], [3.1, 9.04, 33.04], [0.76, 7.62, 32.43], [2.12, 6.16, 31.98], [1.23, 8.83, 30.87], [1.62, 4.94, 30.44], [0.42, 6.37, 29.83], [1.66, 7.77, 29.2], [1.23, 3.87, 28.78], [2.27, 6.5, 27.68], [0.89, 5.04, 27.16], [1.35, 8.9, 26.4], [2.75, 7.55, 26.04], [0.63, 6.25, 25.53]], "relaxed_positions_A": [[1.76, 0.01, 6.8], [1.76, 1.79, 7.74], [3.54, 1.79, 8.68], [1.76, 0.01, 9.41], [3.54, 0.0, 10.38], [3.56, 1.78, 11.38], [1.78, 0.0, 11.98], [1.78, 1.78, 12.99], [0.0, 1.78, 14.03], [1.78, 0.0, 14.53], [0.0, 0.0, 15.57], [0.0, 1.78, 16.61], [1.78, 0.0, 17.1], [1.78, 1.78, 18.14], [0.0, 1.73, 19.16], [1.77, 10.66, 19.76], [0.01, 10.68, 20.73], [3.14, 1.76, 21.64], [1.35, 0.06, 22.57], [1.94, 1.89, 23.33], [0.17, 2.54, 24.14], [1.76, 3.57, 6.8], [1.76, 5.35, 7.74], [3.54, 5.36, 8.68], [1.76, 3.57, 9.41], [3.54, 3.56, 10.38], [3.56, 5.35, 11.38], [1.78, 3.56, 11.98], [1.78, 5.35, 12.99], [0.0, 5.35, 14.03], [1.78, 3.56, 14.53], [0.0, 3.56, 15.57], [0.0, 5.35, 16.61], [1.78, 3.56, 17.1], [1.78, 5.35, 18.14], [3.56, 5.4, 19.16], [1.74, 3.56, 19.63], [3.55, 3.58, 20.68], [3.26, 5.35, 21.65], [1.39, 3.55, 22.25], [0.65, 5.2, 23.55], [2.41, 4.8, 24.29], [1.76, 7.14, 6.8], [1.76, 8.92, 7.74], [3.54, 8.92, 8.68], [1.76, 7.14, 9.41], [3.54, 7.13, 10.38], [3.56, 8.91, 11.38], [1.78, 7.13, 11.98], [1.78, 8.91, 12.99], [0.0, 8.91, 14.03], [1.78, 7.13, 14.53], [0.0, 7.13, 15.57], [0.0, 8.91, 16.61], [1.78, 7.13, 17.1], [1.78, 8.91, 18.14], [0.0, 8.92, 19.17], [1.77, 7.17, 19.81], [0.02, 7.13, 20.79], [3.26, 8.93, 21.78], [1.2, 7.07, 22.69], [1.23, 8.93, 23.44], [3.04, 8.73, 24.38], [2.4, 1.01, 46.94], [1.07, 10.35, 46.47], [1.42, 3.66, 46.23], [2.58, 2.22, 45.39], [0.39, 0.83, 44.81], [2.97, 3.5, 43.81], [3.4, 10.31, 43.32], [2.16, 1.02, 42.7], [3.37, 2.45, 42.11], [2.97, 9.24, 41.66], [0.3, 1.23, 40.55], [2.51, 10.45, 40.09], [3.07, 3.69, 39.48], [0.73, 2.27, 38.88], [2.09, 0.8, 38.42], [1.2, 3.48, 37.32], [1.62, 10.29, 36.86], [0.4, 1.01, 36.26], [1.61, 2.43, 35.65], [1.19, 9.24, 35.19], [2.08, 1.23, 34.09], [0.73, 10.45, 33.63], [1.29, 3.69, 33.02], [2.51, 2.27, 32.41], [0.31, 0.8, 31.96], [2.98, 3.48, 30.85], [3.39, 10.28, 30.38], [2.16, 1.01, 29.84], [3.39, 2.4, 29.23], [2.97, 9.24, 28.68], [0.31, 1.12, 27.74], [2.46, 10.42, 27.06], [3.07, 3.65, 26.74], [0.51, 2.11, 26.06], [1.8, 0.74, 25.29], [0.62, 6.36, 46.94], [2.85, 5.0, 46.47], [3.2, 9.01, 46.23], [0.8, 7.57, 45.39], [2.17, 6.18, 44.81], [1.19, 8.84, 43.81], [1.61, 4.96, 43.32], [0.38, 6.37, 42.7], [1.59, 7.8, 42.11], [1.19, 3.9, 41.66], [2.08, 6.57, 40.55], [0.73, 5.1, 40.09], [1.29, 9.03, 39.48], [2.51, 7.61, 38.88], [0.31, 6.15, 38.42], [2.98, 8.82, 37.32], [3.4, 4.94, 36.86], [2.18, 6.36, 36.26], [3.4, 7.78, 35.65], [2.97, 3.9, 35.19], [0.3, 6.57, 34.09], [2.51, 5.1, 33.63], [3.07, 9.03, 33.02], [0.73, 7.61, 32.41], [2.09, 6.15, 31.96], [1.2, 8.82, 30.85], [1.62, 4.94, 30.41], [0.43, 6.36, 29.81], [1.66, 7.75, 29.19], [1.2, 3.85, 28.77], [2.23, 6.49, 27.68], [0.87, 5.04, 27.15], [1.34, 8.92, 26.43], [2.73, 7.56, 26.04], [0.61, 6.26, 25.52]], "largest_force_eV_per_A": 0.019}, "notes_on_the_results": {"warnings": ["The joined cell has rearranged, moving an atom of O in HfO₂ by 1.3 Å, and another search could end elsewhere."]}, "run_times": ["structure search with the learned potential PET-MAD and D3 (133 atoms): 323 s on 16 vCPUs (AMD EPYC).", "r²SCAN+rVV10 potentials and edges of a bulk crystal in our DFT code, 2 runs (6 to 10 atoms): 4 to 10 s each on 16 vCPUs (AMD EPYC, Intel Xeon).", "HSE06 band edges of a bulk crystal in our DFT code, 2 runs (6 to 10 atoms): 7 to 29 s each on 16 vCPUs (AMD EPYC, Intel Xeon).", "r²SCAN+rVV10 relaxation of a slab in our DFT code, 3 runs (63 to 133 atoms): 111 to 1,151 s each on 16 vCPUs (AMD EPYC, Intel Xeon).", "r²SCAN+rVV10 single point of a slab in our DFT code, 3 runs (63 to 133 atoms): 58 to 117 s each on 16 vCPUs (AMD EPYC, Intel Xeon)."]}